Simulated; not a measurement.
{"material": "I-4 Ni₃P(110) on P4mm PbTiO₃(100)", "family": "metals on semiconductors and insulators", "design": {"substrate": "PbTiO3", "film": "Ni3P", "fit": 1}, "method": "One abrupt interface between two stoichiometric slabs in vacuum, at 0 K, with the film strained to the substrate. Indices are on the axes of each space group's standard setting. Each crystal was relaxed beforehand in r²SCAN+rVV10 in VASP. The learned potential PET-MAD ranked its faces and endings, and with D3 chose the arrangement, and but for magnetic metals and some other magnets set the film's thinning and inner displacements and each slab's far face, which DFT holds as they are. r²SCAN+rVV10 in our DFT code (PAW, 480 eV, dipole correction) relaxed up to 6 Å on each side of the interface, and the same atoms of each slab alone, for up to three pairs of endings. The values are those of the pair with the highest work of separation less the cost of its two cuts, which is the potential's less what the bare slabs gain in DFT. Band edges are those of the unstrained bulk crystals in HSE06, plus any spin–orbit shift from r²SCAN in VASP, lined up by the atoms' potentials in each slab's middle, and followed to the interface along any field there.", "check_against_measurements": {"summary": "The barriers were compared with published measurements on 249 pairs, whatever face was measured and with a pair's two barriers related by its measured gap, and were 0.45 eV off for electrons and 0.53 for holes (root mean square), with the largest misses on wide gaps. Their differences between two substrates under one metal beat predicting none, though for electrons only narrowly without the gaps of over 5 eV, but those between two metals on one substrate didn't: they were 0.44 eV off against 0.38, though 70% of those measured at 0.2 eV or more had the right sign. The works were compared with those of 62 pairs, mostly from liquid drops on ceramics or glass and then raised by 28% (the median by which the solid metals' calculated surface energies exceed their liquids' measured surface tensions), and were 0.76 J/m² too high on average, most of all on nitrides, SiC and diamond, and their differences were worse than predicting none (1.04 against 0.54 J/m²). The dipole is unchecked. Where two metals' barriers were calculated to differ by 0.65 eV or more, the measured difference was typically a third of that, so a ranking of metals is the calculation's, and may not hold in real contacts. The 25 electron barriers that were calculated at 0.6 eV or less, with 1.5 eV or more for holes, were 0.5 eV too low on average. About a fifth of the library was added after this comparison: most of its magnets, ordered alloys and semimetals, every crystal of over 24 atoms, and those with Pr, Nd or a noble gas. Eleven electron barriers with those metals, seven of them Cr's, were then 0.77 eV off, or 0.43 without Cr on BN, which was 2.2 eV too low. Three more were stopped unfinished.", "properties": {"electron barrier": {"bar": "missed, with an error in a change of substrate of 0.63 eV, against a bar of 0.40 and 1.31 for predicting no change", "least_change_taken_as_resolved": "0.65 eV"}, "hole barrier": {"bar": "missed, with an error in a change of substrate of 0.80 eV, against a bar of 0.40 and 1.71 for predicting no change", "least_change_taken_as_resolved": "0.8 eV"}}, "failed": {"a barrier's change between two metals on one substrate": "an error of 0.44 eV, against a bar of 0.40 and 0.38 for predicting no change", "work of separation": "an error in a change of 1.04 J/m², against a bar of 0.45 and 0.54 for predicting no change"}}, "known_limit": "Against measurements of liquid metals on crystals with a gap, this method's works of separation did worse than predicting no change. They are those of ideal, clean faces, and can be many times the measured ones, above all on diamond, SiC and nitrides.", "warnings": ["Nothing tests how far the two crystals would react in time, or whether this interface could be grown. Other faces, endings or oxygen contents can give very different values."], "substrate": {"formula": "PbTiO3", "space_group": "P4mm", "lattice_lengths_A": [3.895, 3.895, 4.133], "face": "(100)", "cells_in_the_ending": 1, "outer_planes_before_relaxing": "TiO₂, PbO at 1.9 Å", "on_the_relaxed_bare_face": "each element's outermost atom lies at a depth of 0.0 Å for O, 0.2 Å for Ti and 1.8 Å for Pb", "hse06_gap_eV": 2.86, "r2scan_rvv10_gap_without_spin_orbit_coupling_eV": 2.0, "spin_orbit_coupling_included": true, "bare_ionisation_energy_eV": 6.14, "bare_electron_affinity_eV": 3.28}, "film": {"formula": "Ni3P", "space_group": "I-4", "lattice_lengths_A": [8.844, 8.844, 4.317], "face": "(110)", "cells_in_the_ending": 1, "outer_planes_before_relaxing": "Ni₂, NiP at 0.4 Å, P at 1.0 Å, Ni at 1.3 Å", "on_the_relaxed_bare_face": "each element's outermost atom lies at a depth of 0.0 Å for Ni and 0.2 Å for P", "note": "The lattice lengths are the unstrained crystal's, and the bare levels the strained film's.", "bare_work_function_eV": 4.89}, "fit": "3 cells of Ni₃P(110) on 5 of PbTiO₃(100), with [1-1-3] along [02-1], in 80.5 Å² and 221 atoms; the film is strained by +1.6% and −2.2% in the plane and +0.5% along its normal", "values": {"electron_barrier_eV": 0.99, "hole_barrier_eV": 1.87, "work_of_separation_J_per_m2": 1.16, "shortest_distance_across_A": 1.95, "interface_dipole_eV": 0.62}, "standard_errors": {}, "definitions": {"electron_barrier_eV": "The substrate's conduction edge less the Fermi level.", "hole_barrier_eV": "The Fermi level less the substrate's valence edge.", "work_of_separation_J_per_m2": "The energy to part the interface into two relaxed slabs, with the film still strained.", "shortest_distance_across_A": "The shortest distance between an atom of the substrate and one of the film.", "interface_dipole_eV": "How far joining raises the film's levels against the substrate's, from where a common vacuum level puts them."}, "search": ["the learned potential PET-MAD, with D3's dispersion, relaxed 32 placings of 2 pairs of endings, and has a work of separation of 1.25 J/m² for this one", "PbTiO₃ ends, before relaxing and in one cell of its face, in TiO₂, PbO at 1.9 Å", "Ni₃P ends, before relaxing and in one cell of its face, in Ni₂, NiP at 0.4 Å, P at 1.0 Å, Ni at 1.3 Å"], "other_endings": ["in the same DFT with PbTiO₃ ending in PbO, TiO₂ at 1.9 Å, which ranks 0.35 J/m² behind: electron barrier 1.35 eV, hole barrier 1.50 eV, dipole +1.26 eV and work of separation 0.82 J/m², with a bare ionisation energy of 5.13 eV for PbTiO₃ and Ni–O nearest across (its joined cell's furthest atom, of Ni, moved 0.42 Å)"], "bonding": "shortest distance across 1.95 Å (Ni–O, the film's atom first); contacts within 1.17 times their covalent radii and 0.7 Å of both atoms' shortest: Ni–O 6.2 per nm² at 1.95–2.04 Å, Ni–Ti 6.2 per nm² at 2.57–3.30 Å, P–Ti 2.5 per nm² at 2.78–2.85 Å", "structure": {"cell_A": [[-7.791, 4.133, 0.0], [-3.895, -8.266, 0.0], [0.0, 0.0, 44.8]], "symbols": "Pb O Ti O O Pb O Ti O O Pb O Ti O O Pb O Ti O O Pb O Ti O O Pb O Ti O O Pb O Ti O O Pb O Ti O O Pb O Ti O O Pb O Ti O O Pb O Ti O O Pb O Ti O O Pb O Ti O O Pb O Ti O O Pb O Ti O O Pb O Ti O O Pb O Ti O O Pb O Ti O O Pb O Ti O O Pb O Ti O O Pb O Ti O O Pb O Ti O O Pb O Ti O O Pb O Ti O O Pb O Ti O O Ni Ni P Ni P Ni Ni Ni Ni Ni Ni P Ni P Ni Ni Ni Ni P Ni P Ni Ni Ni Ni Ni Ni P Ni P Ni Ni Ni Ni P Ni P Ni Ni Ni Ni Ni Ni P Ni P Ni Ni Ni Ni P Ni P Ni Ni Ni Ni Ni Ni P Ni P Ni Ni Ni Ni P Ni P Ni Ni Ni Ni Ni Ni P Ni P Ni Ni Ni Ni P Ni P Ni Ni Ni Ni Ni Ni P Ni P Ni Ni", "substrate_atoms": 125, "positions_from_the_learned_potential_A": [[-7.78, -4.31, 7.14], [-5.85, -1.55, 7.13], [-5.84, -1.92, 8.97], [-5.85, -3.69, 8.99], [-7.79, -1.55, 9.01], [-7.78, -4.15, 11.0], [-5.85, -1.57, 10.98], [-5.84, -1.9, 12.91], [-5.84, -3.69, 12.91], [-7.79, -1.59, 12.91], [-7.79, -4.12, 14.86], [-5.84, -1.59, 14.86], [-5.84, -1.9, 16.81], [-5.84, -3.69, 16.81], [-7.79, -1.59, 16.81], [-7.79, -4.12, 18.76], [-5.84, -1.59, 18.76], [-5.85, -1.92, 20.68], [-5.83, -3.69, 20.67], [-7.79, -1.62, 20.71], [-7.83, -4.07, 22.72], [-5.69, -1.69, 22.62], [-5.9, -1.85, 24.48], [-6.03, -3.66, 24.71], [-7.82, -1.62, 24.34], [-7.78, -0.17, 7.14], [-5.85, 2.58, 7.13], [-5.84, 2.21, 8.97], [-5.85, 0.44, 8.99], [-7.79, 2.58, 9.01], [-7.78, -0.01, 11.0], [-5.85, 2.56, 10.98], [-5.84, 2.23, 12.91], [-5.84, 0.44, 12.91], [-7.79, 2.54, 12.91], [-7.79, 0.02, 14.86], [-5.84, 2.54, 14.86], [-5.84, 2.23, 16.81], [-5.84, 0.44, 16.81], [-7.79, 2.54, 16.81], [-7.79, 0.02, 18.76], [-5.84, 2.54, 18.76], [-5.83, 2.24, 20.7], [-5.82, 0.46, 20.71], [-7.79, 2.54, 20.75], [-7.83, 0.11, 22.7], [-5.7, 2.51, 22.65], [-5.86, 2.12, 24.54], [-5.9, 0.36, 24.42], [-7.79, 2.4, 24.37], [-3.89, -4.31, 7.14], [-1.95, -1.55, 7.13], [-1.94, -1.92, 8.97], [-1.95, -3.69, 8.99], [-3.9, -1.55, 9.01], [-3.89, -4.15, 11.0], [-1.95, -1.57, 10.98], [-1.95, -1.9, 12.91], [-1.95, -3.69, 12.91], [-3.9, -1.59, 12.91], [-3.9, -4.12, 14.86], [-1.95, -1.59, 14.86], [-1.95, -1.9, 16.81], [-1.95, -3.69, 16.81], [-3.9, -1.59, 16.81], [-3.9, -4.12, 18.76], [-1.95, -1.59, 18.76], [-1.95, -1.87, 20.7], [-1.99, -3.64, 20.74], [-3.9, -1.55, 20.65], [-3.83, -4.07, 22.65], [-2.1, -1.53, 22.67], [-1.95, -1.95, 24.54], [-1.92, -3.68, 24.37], [-3.94, -1.66, 24.82], [-3.89, -0.17, 7.14], [-5.85, -5.68, 7.13], [-5.84, -6.05, 8.97], [-1.95, 0.44, 8.99], [-7.79, -5.69, 9.01], [-3.89, -0.01, 11.0], [-5.85, -5.71, 10.98], [-5.84, -6.04, 12.91], [-1.95, 0.44, 12.91], [-7.79, -5.72, 12.91], [-3.9, 0.02, 14.86], [-5.84, -5.72, 14.86], [-5.84, -6.04, 16.81], [-1.95, 0.44, 16.81], [-7.79, -5.72, 16.81], [-3.9, 0.02, 18.76], [-5.84, -5.72, 18.76], [-5.84, -6.03, 20.68], [-1.96, 0.46, 20.69], [-7.77, -5.72, 20.68], [-3.92, 0.07, 22.61], [-5.84, -5.76, 22.7], [-5.82, -5.96, 24.57], [-1.75, 0.5, 24.71], [-7.77, -5.93, 24.81], [-7.78, 3.96, 7.14], [-9.74, -1.55, 7.13], [-9.73, -1.92, 8.97], [-9.74, -3.69, 8.99], [-3.9, -5.69, 9.01], [-7.78, 4.12, 11.0], [-9.74, -1.57, 10.98], [-9.74, -1.9, 12.91], [-9.74, -3.69, 12.91], [-3.9, -5.72, 12.91], [-3.9, -8.25, 14.86], [-9.74, -1.59, 14.86], [-9.74, -1.9, 16.81], [-9.74, -3.69, 16.81], [-3.9, -5.72, 16.81], [-3.9, -8.25, 18.76], [-9.74, -1.59, 18.76], [-9.74, -1.93, 20.68], [-9.73, -3.7, 20.7], [-3.91, -5.71, 20.66], [-3.88, -8.22, 22.78], [-9.86, -1.61, 22.59], [-9.7, -1.97, 24.48], [-9.73, -3.73, 24.4], [-3.81, -5.67, 24.7], [-1.94, -3.92, 37.67], [-4.47, -3.77, 37.62], [-3.19, -2.06, 37.5], [-6.3, -5.56, 37.39], [-5.16, -7.45, 37.06], [-3.81, -5.75, 36.57], [-9.2, -0.86, 35.59], [-3.21, -3.34, 35.52], [-5.45, -4.16, 35.22], [-5.95, -6.62, 35.1], [-3.52, -5.68, 34.18], [-2.67, -2.09, 33.86], [-9.42, 0.09, 33.3], [-4.77, -7.25, 33.33], [-4.0, -3.63, 32.95], [-5.96, -5.35, 32.92], [-2.7, -1.92, 31.6], [-3.93, -5.9, 31.58], [-2.6, -4.2, 31.18], [-1.73, 0.57, 31.24], [-5.91, -5.52, 30.64], [-4.53, -3.78, 30.31], [-2.02, -2.95, 29.45], [-10.32, -1.26, 29.26], [-4.73, -6.26, 28.99], [-6.65, -4.55, 28.83], [-4.14, -3.62, 27.95], [-2.05, -4.13, 27.48], [-2.16, -1.93, 27.19], [-5.4, -5.28, 27.2], [-3.38, -5.67, 26.61], [-1.45, 0.66, 26.64], [-8.43, -3.92, 37.67], [-10.96, -3.77, 37.62], [-9.68, -2.06, 37.5], [-1.11, -1.42, 37.39], [-7.76, 0.82, 37.06], [-6.41, 2.51, 36.57], [-7.9, -4.99, 35.59], [-9.71, -3.34, 35.52], [-0.25, -0.03, 35.22], [-8.54, 1.65, 35.1], [-6.12, 2.59, 34.18], [-9.16, -2.09, 33.86], [-8.13, -4.04, 33.3], [-7.36, 1.01, 33.33], [-10.49, -3.63, 32.95], [-0.77, -1.21, 32.92], [-9.19, -1.92, 31.6], [-6.53, 2.37, 31.6], [-9.1, -4.18, 31.21], [-8.2, 0.54, 31.25], [-0.72, -1.38, 30.67], [-11.02, -3.77, 30.31], [-8.52, -2.92, 29.44], [-9.03, -5.39, 29.36], [-7.36, 1.99, 29.04], [-1.38, -0.34, 28.9], [-10.63, -3.53, 27.92], [-8.5, -4.06, 27.53], [-8.68, -1.88, 27.07], [-7.96, 3.05, 27.16], [-5.94, 2.56, 27.05], [-7.86, 0.79, 26.8], [-3.24, 0.21, 37.67], [-5.76, 0.36, 37.62], [-4.48, 2.07, 37.5], [-7.6, -1.42, 37.39], [-6.46, -3.31, 37.06], [-5.11, -1.62, 36.57], [-2.71, -0.86, 35.59], [-4.51, 0.79, 35.52], [-6.74, -0.03, 35.22], [-7.24, -2.48, 35.1], [-4.82, -1.55, 34.18], [-3.97, 2.04, 33.86], [-2.93, 0.09, 33.3], [-6.06, -3.12, 33.33], [-5.3, 0.5, 32.95], [-7.26, -1.21, 32.92], [-7.89, -6.06, 31.6], [-5.22, -1.78, 31.58], [-3.9, -0.06, 31.18], [-6.91, -3.59, 31.24], [-7.18, -1.41, 30.65], [-5.82, 0.37, 30.33], [-3.35, 1.24, 29.39], [-3.82, -1.28, 29.3], [-6.03, -2.15, 28.94], [-7.87, -0.41, 28.9], [-5.43, 0.49, 27.96], [-3.33, 0.03, 27.57], [-7.45, -6.05, 26.81], [-6.62, -1.12, 27.11], [-4.52, -1.57, 26.67], [-6.52, -3.41, 26.63]], "relaxed_positions_A": [[-7.78, -4.31, 7.14], [-5.85, -1.55, 7.13], [-5.84, -1.92, 8.97], [-5.85, -3.69, 8.99], [-7.79, -1.55, 9.01], [-7.78, -4.15, 11.0], [-5.85, -1.57, 10.98], [-5.84, -1.9, 12.91], [-5.84, -3.69, 12.91], [-7.79, -1.59, 12.91], [-7.79, -4.12, 14.86], [-5.84, -1.59, 14.86], [-5.84, -1.9, 16.81], [-5.84, -3.69, 16.81], [-7.79, -1.59, 16.81], [-7.79, -4.12, 18.76], [-5.84, -1.59, 18.76], [-5.85, -1.92, 20.67], [-5.83, -3.7, 20.67], [-7.79, -1.62, 20.73], [-7.82, -4.07, 22.71], [-5.67, -1.69, 22.62], [-5.89, -1.86, 24.46], [-6.01, -3.66, 24.71], [-7.82, -1.63, 24.34], [-7.78, -0.17, 7.14], [-5.85, 2.58, 7.13], [-5.84, 2.21, 8.97], [-5.85, 0.44, 8.99], [-7.79, 2.58, 9.01], [-7.78, -0.01, 11.0], [-5.85, 2.56, 10.98], [-5.84, 2.23, 12.91], [-5.84, 0.44, 12.91], [-7.79, 2.54, 12.91], [-7.79, 0.02, 14.86], [-5.84, 2.54, 14.86], [-5.84, 2.23, 16.81], [-5.84, 0.44, 16.81], [-7.79, 2.54, 16.81], [-7.79, 0.02, 18.76], [-5.84, 2.54, 18.76], [-5.83, 2.24, 20.7], [-5.82, 0.46, 20.72], [-7.79, 2.53, 20.76], [-7.83, 0.14, 22.71], [-5.7, 2.51, 22.65], [-5.85, 2.13, 24.55], [-5.89, 0.36, 24.42], [-7.8, 2.38, 24.38], [-3.89, -4.31, 7.14], [-1.95, -1.55, 7.13], [-1.94, -1.92, 8.97], [-1.95, -3.69, 8.99], [-3.9, -1.55, 9.01], [-3.89, -4.15, 11.0], [-1.95, -1.57, 10.98], [-1.95, -1.9, 12.91], [-1.95, -3.69, 12.91], [-3.9, -1.59, 12.91], [-3.9, -4.12, 14.86], [-1.95, -1.59, 14.86], [-1.95, -1.9, 16.81], [-1.95, -3.69, 16.81], [-3.9, -1.59, 16.81], [-3.9, -4.12, 18.76], [-1.95, -1.59, 18.76], [-1.96, -1.87, 20.69], [-1.99, -3.65, 20.74], [-3.9, -1.56, 20.64], [-3.83, -4.07, 22.67], [-2.11, -1.53, 22.67], [-1.95, -1.95, 24.53], [-1.93, -3.68, 24.37], [-3.94, -1.65, 24.84], [-3.89, -0.17, 7.14], [-5.85, -5.68, 7.13], [-5.84, -6.05, 8.97], [-1.95, 0.44, 8.99], [-7.79, -5.69, 9.01], [-3.89, -0.01, 11.0], [-5.85, -5.71, 10.98], [-5.84, -6.04, 12.91], [-1.95, 0.44, 12.91], [-7.79, -5.72, 12.91], [-3.9, 0.02, 14.86], [-5.84, -5.72, 14.86], [-5.84, -6.04, 16.81], [-1.95, 0.44, 16.81], [-7.79, -5.72, 16.81], [-3.9, 0.02, 18.76], [-5.84, -5.72, 18.76], [-5.84, -6.03, 20.68], [-1.96, 0.46, 20.69], [-7.77, -5.72, 20.68], [-3.92, 0.09, 22.64], [-5.84, -5.76, 22.71], [-5.82, -5.96, 24.57], [-1.74, 0.51, 24.69], [-7.76, -5.93, 24.82], [-7.78, 3.96, 7.14], [-9.74, -1.55, 7.13], [-9.73, -1.92, 8.97], [-9.74, -3.69, 8.99], [-3.9, -5.69, 9.01], [-7.78, 4.12, 11.0], [-9.74, -1.57, 10.98], [-9.74, -1.9, 12.91], [-9.74, -3.69, 12.91], [-3.9, -5.72, 12.91], [-3.9, -8.25, 14.86], [-9.74, -1.59, 14.86], [-9.74, -1.9, 16.81], [-9.74, -3.69, 16.81], [-3.9, -5.72, 16.81], [-3.9, -8.25, 18.76], [-9.74, -1.59, 18.76], [-9.74, -1.93, 20.68], [-9.73, -3.7, 20.7], [-3.91, -5.72, 20.66], [-3.88, -8.22, 22.79], [-9.87, -1.62, 22.59], [-9.69, -1.97, 24.46], [-9.72, -3.74, 24.42], [-3.8, -5.67, 24.72], [-1.95, -3.93, 37.71], [-4.48, -3.78, 37.66], [-3.2, -2.07, 37.54], [-6.32, -5.57, 37.43], [-5.18, -7.45, 37.1], [-3.83, -5.76, 36.61], [-9.21, -0.87, 35.63], [-3.23, -3.35, 35.56], [-5.46, -4.17, 35.26], [-5.96, -6.62, 35.14], [-3.54, -5.69, 34.22], [-2.68, -2.1, 33.9], [-9.44, 0.09, 33.34], [-4.78, -7.26, 33.37], [-4.02, -3.64, 32.99], [-5.98, -5.36, 32.96], [-2.72, -1.93, 31.63], [-3.95, -5.9, 31.61], [-2.61, -4.2, 31.2], [-1.74, 0.57, 31.27], [-5.93, -5.5, 30.67], [-4.54, -3.76, 30.33], [-2.03, -2.96, 29.48], [-10.33, -1.26, 29.26], [-4.74, -6.25, 29.03], [-6.65, -4.54, 28.85], [-4.14, -3.61, 27.97], [-2.05, -4.11, 27.48], [-2.16, -1.93, 27.22], [-5.41, -5.29, 27.23], [-3.38, -5.64, 26.63], [-1.45, 0.64, 26.66], [-8.45, -3.93, 37.71], [-10.98, -3.78, 37.66], [-9.69, -2.07, 37.54], [-1.13, -1.43, 37.43], [-7.78, 0.81, 37.1], [-6.43, 2.51, 36.61], [-7.92, -5.0, 35.63], [-9.72, -3.35, 35.56], [-0.27, -0.04, 35.26], [-8.56, 1.64, 35.14], [-6.13, 2.58, 34.22], [-9.18, -2.1, 33.9], [-8.14, -4.05, 33.34], [-7.38, 1.01, 33.37], [-10.51, -3.64, 32.99], [-0.78, -1.22, 32.96], [-9.21, -1.92, 31.62], [-6.55, 2.37, 31.62], [-9.11, -4.18, 31.23], [-8.21, 0.55, 31.29], [-0.74, -1.37, 30.69], [-11.01, -3.75, 30.31], [-8.53, -2.91, 29.46], [-9.02, -5.38, 29.38], [-7.37, 1.99, 29.07], [-1.37, -0.33, 28.91], [-10.62, -3.5, 27.9], [-8.5, -4.05, 27.52], [-8.68, -1.86, 27.12], [-7.97, 3.05, 27.17], [-5.95, 2.58, 27.08], [-7.85, 0.78, 26.84], [-3.25, 0.2, 37.71], [-5.78, 0.35, 37.66], [-4.5, 2.07, 37.54], [-7.62, -1.43, 37.43], [-6.48, -3.32, 37.1], [-5.13, -1.63, 36.61], [-2.72, -0.87, 35.63], [-4.53, 0.79, 35.56], [-6.76, -0.04, 35.26], [-7.26, -2.49, 35.14], [-4.83, -1.56, 34.22], [-3.98, 2.04, 33.9], [-2.95, 0.09, 33.34], [-6.08, -3.13, 33.37], [-5.31, 0.49, 32.99], [-7.28, -1.22, 32.96], [-7.9, -6.06, 31.63], [-5.24, -1.77, 31.62], [-3.91, -0.06, 31.2], [-6.93, -3.58, 31.26], [-7.19, -1.39, 30.68], [-5.83, 0.38, 30.35], [-3.36, 1.23, 29.43], [-3.82, -1.28, 29.3], [-6.04, -2.14, 28.97], [-7.87, -0.4, 28.93], [-5.43, 0.5, 27.98], [-3.32, 0.06, 27.58], [-7.46, -6.04, 26.83], [-6.62, -1.12, 27.12], [-4.51, -1.54, 26.71], [-6.51, -3.43, 26.66]], "largest_force_eV_per_A": 0.011}, "run_times": ["structure search with the learned potential PET-MAD and D3 (221 atoms): 817 s on 16 vCPUs (AMD EPYC).", "r²SCAN+rVV10 potentials and edges of a bulk crystal in our DFT code (5 atoms): 4 s on 16 vCPUs (AMD EPYC).", "HSE06 band edges of a bulk crystal in our DFT code (5 atoms): 10 s on 16 vCPUs (AMD EPYC).", "r²SCAN+rVV10 relaxation of a slab in our DFT code, 5 runs (96 to 221 atoms): 91 to 963 s each on 16 vCPUs (AMD EPYC, Intel Xeon).", "r²SCAN+rVV10 single point of a slab in our DFT code, 2 runs (221 atoms): 588 to 662 s each on 60 vCPUs (Intel Xeon).", "r²SCAN+rVV10 single point of a slab in our DFT code, 3 runs (96 to 125 atoms): 115 to 139 s each on 16 vCPUs (AMD EPYC)."]}